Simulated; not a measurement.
{"property": "wetting of a surface by a metal: the energies of its first pseudomorphic layers", "metal": "Pd", "substrate": "Ru(0001)", "series": ["Whole layers on Ru(0001), by the metal", "Whole layers of Pd, by the substrate"], "slab": "The slab was cut from the bulk crystal, and its lowest 2 atoms are held. Its cell has 8 atoms.", "method": "Plane-wave PAW DFT, with a dipole correction, a 18×18 k-mesh and 0.15 eV of Gaussian smearing, from which the energies are extrapolated to none. r²SCAN+rVV10 (cutoff 450 eV) chose the structures. PBEsol (420 eV), rev-vdW-DF2 (420 eV) and RPBE (420 eV) relaxed those again wherever they give a value, with no wider search. Each of these has its own lattice constant, with r²SCAN+rVV10's c/a. In the DFT code each final energy had a search for lower electronic states with collinear spins, which doesn't try every magnetic order. There is no spin–orbit, zero-point or thermal term, and no vibrations were calculated. The free atom is in each method's lowest state, which needn't be the real atom's.", "search": "Each layer has one atom in the face's smallest cell. It was relaxed from each deep hollow of the best stack so far. Each method then relaxed the best again from a shifted start with no symmetry, while the other places may be saddles. The buried layer began as the first, with its atom and the substrate's top one swapped. The face's smallest cell allows nothing with a longer period, such as a slightly denser or looser layer, a dislocation, a ripple, or an alloy or antiferromagnetic order within a layer, any of which could lie lower. The clean face is unreconstructed too, which favours wetting where the real one reconstructs.", "definitions": "A layer's energy is the best stack's with it less the best without it, for each atom, over the unstrained bulk metal. If the first is negative, a whole layer is lower than large islands on this bare surface, so the metal wets it in equilibrium. If it's positive, this pseudomorphic layer alone doesn't wet.", "known_errors": "This method missed our own mark against measurements. In r²SCAN+rVV10 the first layer's sign gave the observed growth in 29 of 35 pairs, and wrongly said 'wets' in 1 and 'does not wet' in 5, while guessing that metals alone are wetted gets 29. Most of the latter misses are cobalt's. Real growth needn't be in equilibrium, and no nitride or carbide was among those pairs. On twelve of their own faces, metals' layers, which should be zero, were within 0.04 eV of it (about 1% of their cohesive energies). The smallest cell can hold a layer that isn't stable. Growing a stack layer by layer can miss a lower one. ", "doubts": ["Bulk Pd is magnetic in r²SCAN+rVV10 and RPBE, which the real metal isn't."], "layers'_energies_over_the_bulk_metal_eV": {"layer 1": {"r²SCAN+rVV10": -0.47, "PBEsol": -0.5, "rev-vdW-DF2": -0.49, "RPBE": -0.48}, "layer 2": {"r²SCAN+rVV10": 0.04, "PBEsol": 0.03, "rev-vdW-DF2": 0.03, "RPBE": 0.04}, "layer 3": {"r²SCAN+rVV10": 0.05, "PBEsol": 0.03, "rev-vdW-DF2": 0.03, "RPBE": 0.04}}, "agreement_on_the_sign": {"layer 1": "all 4 methods agree", "layer 2": "too close to tell, as a value is within 0.04 eV of zero", "layer 3": "too close to tell, as a value is within 0.04 eV of zero"}, "first_layer's_change_of_the_surface_energy_J_per_m2": {"r²SCAN+rVV10": -1.19, "PBEsol": -1.28, "rev-vdW-DF2": -1.24, "RPBE": -1.18}, "first_layer's_binding_against_free_atoms_eV": {"r²SCAN+rVV10": 4.91, "PBEsol": 4.94, "rev-vdW-DF2": 4.51, "RPBE": 3.57}, "first_layer_buried_under_the_substrate's_top_layer_over_lying_on_it_eV": {"r²SCAN+rVV10": 1.02, "PBEsol": 1.01, "rev-vdW-DF2": 0.99, "RPBE": 1.01}, "free_atom's_unpaired_electrons": {"r²SCAN+rVV10": 0.0, "PBEsol": 0.0, "rev-vdW-DF2": 0.0, "RPBE": 0.0}, "bulk_metal_cohesive_energy_eV": {"r²SCAN+rVV10": 4.44, "PBEsol": 4.44, "rev-vdW-DF2": 4.02, "RPBE": 3.09}, "in_r²SCAN+rVV10": {"surface_cell_ang": [[2.697, 0.0], [1.348, 2.335]], "bulk_metal": "fcc, with a = 3.890 Å", "principal_strains_of_the_layers_percent": {"against its own fcc (111)": [-2.0, -2.0]}, "clean_slab": {"work_function_eV": 5.11}, "with 1 layer": {"neighbours_beneath_from_the_first_layer_up": ["3 Ru at 2.75 Å"], "top_layer's_other_places_over_this_one_eV": {"3 Ru at 2.74 Å, and straight above Ru at a depth of 4.30 Å": 0.0}, "bader_charges_from_the_first_layer_up_e": [-0.13], "Hirshfeld_moments_from_the_first_layer_up_muB": [0.0], "top_layer's_d_band_centre_within_-10_to_8_eV_of_the_Fermi_level_eV": -2.33, "work_function_eV": 4.91, "atoms_ang": ["Ru 0.000 0.000 2.000", "Ru 2.697 1.557 4.127", "Ru 0.000 0.000 6.246", "Ru 2.697 1.557 8.383", "Ru 0.000 0.000 10.501", "Ru 2.697 1.557 12.646", "Ru 0.000 0.000 14.774", "Ru 2.697 1.557 16.830", "Pd 5.393 3.114 19.101"]}, "with 2 layers": {"neighbours_beneath_from_the_first_layer_up": ["3 Ru at 2.73 Å", "3 Pd at 2.79 Å, and straight above Ru at a depth of 6.63 Å"], "top_layer's_other_places_over_this_one_eV": {"3 Pd at 2.80 Å, and straight above Ru at a depth of 4.58 Å": 0.03}, "bader_charges_from_the_first_layer_up_e": [-0.05, -0.05], "Hirshfeld_moments_from_the_first_layer_up_muB": [0.0, 0.0], "top_layer's_d_band_centre_within_-10_to_8_eV_of_the_Fermi_level_eV": -1.95, "work_function_eV": 5.37, "atoms_ang": ["Ru 0.000 0.000 2.000", "Ru 2.697 1.557 4.127", "Ru 0.000 0.000 6.245", "Ru 2.697 1.557 8.385", "Ru 0.000 0.000 10.506", "Ru 2.697 1.557 12.643", "Ru 0.000 0.000 14.771", "Ru 2.697 1.557 16.851", "Pd 5.393 3.114 19.095", "Pd 8.090 4.671 21.405"]}, "with 3 layers": {"neighbours_beneath_from_the_first_layer_up": ["3 Ru at 2.74 Å", "3 Pd at 2.78 Å, and straight above Ru at a depth of 6.64 Å", "3 Pd at 2.78 Å, and straight above Ru at a depth of 6.87 Å"], "top_layer's_other_places_over_this_one_eV": {"3 Pd at 2.79 Å, and straight above Pd at a depth of 4.62 Å": 0.02}, "bader_charges_from_the_first_layer_up_e": [-0.08, 0.01, -0.03], "Hirshfeld_moments_from_the_first_layer_up_muB": [0.04, 0.17, 0.14], "top_layer's_d_band_centre_within_-10_to_8_eV_of_the_Fermi_level_eV": -1.92, "work_function_eV": 5.38, "atoms_ang": ["Ru 0.000 0.000 2.000", "Ru 2.697 1.557 4.127", "Ru 0.000 0.000 6.245", "Ru 2.697 1.556 8.384", "Ru 0.000 -0.001 10.504", "Ru 2.697 1.555 12.642", "Ru 0.000 -0.002 14.769", "Ru 2.697 1.554 16.846", "Pd 5.393 3.111 19.103", "Pd 8.090 4.667 21.404", "Pd 10.786 6.223 23.712"]}, "with the buried layer": {"top_atoms_ang": ["Ru 2.697 1.557 12.638", "Ru 0.000 0.000 14.713", "Pd 2.697 1.556 16.965", "Ru 5.393 3.112 19.194"]}}, "run_times": ["r²SCAN+rVV10 relaxation of a bulk metal in the DFT code, 2 runs (1 to 2 atoms): 9 to 12 s each on 8 vCPUs (AMD EPYC).", "r²SCAN+rVV10 relaxation of a clean slab (8 atoms): 75 s on 16 vCPUs (AMD EPYC).", "r²SCAN+rVV10 relaxation of whole layers, with the search for lower states, in the DFT code, 8 runs (9 to 11 atoms): 145 to 689 s each on 8 vCPUs (AMD EPYC).", "r²SCAN+rVV10 relaxation of whole layers from a shifted start, with no symmetry, in the DFT code, 4 runs (9 to 11 atoms): 55 to 263 s each on 8 vCPUs (AMD EPYC, Intel Xeon).", "PBEsol relaxation of a bulk metal in the DFT code, 2 runs (1 to 2 atoms): 7 to 8 s each on 8 vCPUs (AMD EPYC).", "PBEsol relaxation of a clean slab (8 atoms): 5 s on 16 vCPUs (AMD EPYC).", "PBEsol relaxation of whole layers, with the search for lower states, in the DFT code, 4 runs (9 to 11 atoms): 63 to 86 s each on 8 vCPUs (AMD EPYC).", "PBEsol relaxation of whole layers from a shifted start, with no symmetry, in the DFT code, 4 runs (9 to 11 atoms): 33 to 125 s each on 8 vCPUs (AMD EPYC, Intel Xeon).", "rev-vdW-DF2 relaxation of a bulk metal in the DFT code, 2 runs (1 to 2 atoms): 9 s each on 8 vCPUs (AMD EPYC).", "rev-vdW-DF2 relaxation of a clean slab (8 atoms): 6 s on 16 vCPUs (AMD EPYC).", "rev-vdW-DF2 relaxation of whole layers, with the search for lower states, in the DFT code, 4 runs (9 to 11 atoms): 65 to 90 s each on 8 vCPUs (AMD EPYC).", "rev-vdW-DF2 relaxation of whole layers from a shifted start, with no symmetry, in the DFT code, 4 runs (9 to 11 atoms): 34 to 75 s each on 8 vCPUs (AMD EPYC).", "RPBE relaxation of a bulk metal in the DFT code, 2 runs (1 to 2 atoms): 8 to 12 s each on 8 vCPUs (AMD EPYC).", "RPBE relaxation of a clean slab (8 atoms): 5 s on 16 vCPUs (AMD EPYC).", "RPBE relaxation of whole layers, with the search for lower states, in the DFT code, 4 runs (9 to 11 atoms): 52 to 182 s each on 8 vCPUs (AMD EPYC).", "RPBE relaxation of whole layers from a shifted start, with no symmetry, in the DFT code, 4 runs (9 to 11 atoms): 31 to 136 s each on 8 vCPUs (AMD EPYC).", "r²SCAN+rVV10 single point of a clean slab, with the search for lower states, in the DFT code (8 atoms): 68 s on 16 vCPUs (AMD EPYC).", "r²SCAN+rVV10 states of a free atom in the DFT code (1 atoms): 108 s on 8 vCPUs (AMD EPYC).", "PBEsol single point of a clean slab, with the search for lower states, in the DFT code (8 atoms): 31 s on 16 vCPUs (AMD EPYC).", "PBEsol states of a free atom in the DFT code (1 atoms): 14 s on 8 vCPUs (AMD EPYC).", "rev-vdW-DF2 single point of a clean slab, with the search for lower states, in the DFT code (8 atoms): 32 s on 16 vCPUs (AMD EPYC).", "rev-vdW-DF2 states of a free atom in the DFT code (1 atoms): 28 s on 8 vCPUs (AMD EPYC).", "RPBE single point of a clean slab, with the search for lower states, in the DFT code (8 atoms): 35 s on 16 vCPUs (AMD EPYC).", "RPBE states of a free atom in the DFT code (1 atoms): 18 s on 8 vCPUs (AMD EPYC)."]}